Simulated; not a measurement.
{"series": "Thermal ALD from Co(iPr-dad)2 and SiH2I2", "what_changes": "the film or its face", "about": "These values are gathered from the members' own records, and the series may have further members that aren't given here. A pair of members is compared in the methods that have both. The methods disagree on it if two put it in opposite orders, each by more than any stated margin, and it's otherwise too close to tell if one is within that margin. Signs are counted likewise. A percentage is null where the mean size is within the margin. Agreement between methods doesn't show that they're right.", "quantities": [{"quantity": "the lowest temperature at which one dose of the precursor by itself leaves a C atom a nm² in broken ligands, in K", "methods_and_checks": ["Our own mean-field simulations of thermal ALD on one face of the film, every 25 °C from 50 to 650 °C, with rate constants from plane-wave DFT: rev-vdW-DF2's structures and vibrations, and each functional's single points. Doses are 10 Pa of the precursor for 2 s and 100 Pa of each co-reactant for 10 s. optB88-vdW is close kin to rev-vdW-DF2, and RPBE has no dispersion, which can give a molecule a false barrier to landing. The model has only the film's own surface and buries free carbon only where a quantity says so, so it can miss the decomposition that ends a real window. It assumes that by-products never return, so that an uphill cycle can run, that a dose of Si or B limits itself, and that just one layer of a compound film can react in a cycle, and mixes freely. It also assumes that H and a co-reactant's own species don't crowd the precursor's, though in DFT's layers they do. Many windows rest on that, so a note gives rev-vdW-DF2's value with shared crowding where it differs. Each cycle has its own list of steps, whose choice can change a carbon-bearing precursor's growth hundreds of times, and decide whether there is any. A full layer can jam, since a step's products need their whole size in it, which can give a false lack of growth. Growth can be very sensitive to those sizes: making one residue 7% smaller cut one cycle's a hundredfold, and giving fragments that differ only in H their own sizes, in place of one, moved some onsets by over 200 K, in several functionals alike. Growth counts as the film's where it's near its composition, the precursor doesn't go on depositing with its residues, and no one foreign solid stays favoured, with over one atom a nm² of its foreign elements on the face, through all the doses (in unlimited growth, the precursor's) of the last cycle, or of most of the last ones where they swing. One usually is after some dose, so a real film may be impure. Growth doesn't count as self-limited where a longer dose of the precursor, or of a co-reactant with Al or Zn, was found to raise the deposit steeply, to several layers. All four functionals put every checked deposition from a halide, a carbonyl or RuO4 too far uphill, by about half of its enthalpy's mean size, so a lack of growth, or etching, may be false even where they agree. This model missed our pass mark against published processes (70% of each outcome right, and temperatures within 50 K, better than guessing their median and 75% in order). So did an earlier version, whose cases guided its changes. It ran at its own doses, on flat faces, and is fitted to no case, but wasn't built blind to any. Growth counted, self-limited or not, at any temperature that the paper tried, unless one foreign solid stayed favoured. The figures are rev-vdW-DF2's. Its new cases are too few for a pass. Of 6 processes that grew the metal, it grew it in 3, but all of those are just old cases with one more dose. In 6 that grew an oxide or a nitride, it grew no metal, but nothing else either. For 7 precursors, its temperatures of decomposition were a mean 219 K from the published ones (42% of the absolute temperature; +162 K with its sign), or 120 K (23%; +40 K) if their carbon can become graphite, against 85 K for guessing their median. Many of the published ones are only upper bounds, and one is disputed. On the old cases, which are no test of the changes, it grew the metal in 19 of the 24 that did (RPBE in 4, and rev-vdW-DF2 in 2 if every adsorbate crowds every other), and wrongly in 3 of the 11 that didn't. It was off by 78 K (16%; +58 K) in 18 lowest reported temperatures of growth, against 47 K for guessing, and by 267 K (50%; +255 K) in 8 of decomposition, or 126 K (24%; +37 K) with graphite, against 86 K. Temperatures outside 50 to 650 °C count as those ends, and without graphite 9 of the 15 precursors didn't decompose below 650 °C. Most of the processes that grew the metal burn the ligands of Ru, Rh or Ir, and none confirms the model's growth from a chloride, or of a silicide or an aluminide. The model also missed our pass mark on published processes for Co, Cu, Ni, Pt, W and four nitrides, with no silicide or aluminide among them. They were listed beforehand, but the model was then changed after runs on closely related cycles, and a few weren't calculated. In rev-vdW-DF2 it grew the metal in 13 of 15 that did (7 if every adsorbate crowds every other, and 4 in RPBE), though two of those were only a Cu precursor's own decomposition. The count stayed at 13 until more of nitrogen's steps were added, which made it 14, but that came after these results had been seen, so the gain is no test. It grew the metal in just 2 of 12 more that had been set aside as poorer tests. It grew a conducting nitride in 2 of 10 that did, and only from 450 °C. Of 28 that gave an oxide, another nitride or nothing, it wrongly grew the conductor in 11 (4 with that crowding), and nothing in 14. With O₂ or O₃ as the only co-reactant, all 12 processes of Co, Cu, Ni and W really gave oxides, but it gave the metal in 7. It was off by a mean 122 K (23% of the absolute temperature; +89 K with its sign) in 11 lowest reported temperatures of growth, most of all on the nitrides, against 79 K for guessing their median. In 11 temperatures of decomposition, many only bounds and none on Cu or Ni, it was off by 264 K (51%; +264 K), or 135 K (26%; +84 K) with graphite, against 66 K. Those figures count as 650 °C the 2 that didn't grow below that, and the 7 that didn't decompose (1 with graphite)."], "members": [{"member": "CoSi(100)", "note": "None up to 923 K in RPBE. Perhaps lower in rev-vdW-DF2, r²SCAN+rVV10 and optB88-vdW. At 525 to 550 and 650 °C in optB88-vdW the deposit rises in step with the precursor's dose, though the precursor alone deposits almost nothing. That run has only the shared steps, and may crowd the precursor's own O, N or Si differently, so either result may be false. The precursor's carbon has no sink in the model's main runs, so any that stays shuts the face, and limits the growth by assumption. A lack of deposition by the precursor alone, or a window's upper end, is therefore no sign that it's stable. In the other limit, if its carbon can also become graphite with no barrier, which may be too easy, the precursor alone first goes on depositing at 275 °C in rev-vdW-DF2. Only bare C atoms and chains become graphite, so any other fragments can jam the face, and delay that by over 100 K.", "rev-vdW-DF2": 323.0, "r²SCAN+rVV10": 323.0, "optB88-vdW": 323.0}, {"member": "CoSi₂(110)", "note": "None up to 923 K in RPBE. Perhaps lower in rev-vdW-DF2, r²SCAN+rVV10 and optB88-vdW. The precursor's carbon has no sink in the model's main runs, so any that stays shuts the face, and limits the growth by assumption. A lack of deposition by the precursor alone, or a window's upper end, is therefore no sign that it's stable. In the other limit, if its carbon can also become graphite with no barrier, which may be too easy, the precursor alone first goes on depositing at 500 °C in rev-vdW-DF2. Only bare C atoms and chains become graphite, so any other fragments can jam the face, and delay that by over 100 K.", "rev-vdW-DF2": 323.0, "r²SCAN+rVV10": 323.0, "optB88-vdW": 323.0}, {"member": "CoSi₂(111)", "note": "None up to 923 K in RPBE. Perhaps lower in rev-vdW-DF2, r²SCAN+rVV10 and optB88-vdW. Any metal from the precursor by itself grows at this compound face's rates, though it would soon cover the face, so such growth may be false. The precursor's carbon has no sink in the model's main runs, so any that stays shuts the face, and limits the growth by assumption. A lack of deposition by the precursor alone, or a window's upper end, is therefore no sign that it's stable. In the other limit, if its carbon can also become graphite with no barrier, which may be too easy, the precursor alone still stops up to 650 °C in rev-vdW-DF2. Other residues, or fragments that don't reach bare C, can still shut the face, so that is no sign of stability either.", "rev-vdW-DF2": 323.0, "r²SCAN+rVV10": 323.0, "optB88-vdW": 323.0}], "agreement": {"margin": 25.0, "all methods": {"on_each_member's_sign": {"agree": 3, "disagree": 0}, "on_each_pair's_order": {"agree": 0, "disagree": 0, "too_close_to_tell": 3}}, "r²SCAN+rVV10 against rev-vdW-DF2": {"on_each_member's_sign": {"agree": 3, "disagree": 0}, "on_each_pair's_order": {"agree": 0, "disagree": 0, "too_close_to_tell": 3}, "mean_difference": 0.0, "mean_absolute_difference_as_percent_of_the_mean_size": 0.0, "mean_absolute_difference_in_changes_between_members_as_percent_of_their_mean_size": null}, "optB88-vdW against rev-vdW-DF2": {"on_each_member's_sign": {"agree": 3, "disagree": 0}, "on_each_pair's_order": {"agree": 0, "disagree": 0, "too_close_to_tell": 3}, "mean_difference": 0.0, "mean_absolute_difference_as_percent_of_the_mean_size": 0.0, "mean_absolute_difference_in_changes_between_members_as_percent_of_their_mean_size": null}}}, {"quantity": "the lowest temperature at which the precursor by itself goes on depositing if its carbon can also become graphite with no barrier, in K", "methods_and_checks": ["Our own mean-field simulations of thermal ALD on one face of the film, every 25 °C from 50 to 650 °C, with rate constants from plane-wave DFT: rev-vdW-DF2's structures and vibrations, and each functional's single points. Doses are 10 Pa of the precursor for 2 s and 100 Pa of each co-reactant for 10 s. optB88-vdW is close kin to rev-vdW-DF2, and RPBE has no dispersion, which can give a molecule a false barrier to landing. The model has only the film's own surface and buries free carbon only where a quantity says so, so it can miss the decomposition that ends a real window. It assumes that by-products never return, so that an uphill cycle can run, that a dose of Si or B limits itself, and that just one layer of a compound film can react in a cycle, and mixes freely. It also assumes that H and a co-reactant's own species don't crowd the precursor's, though in DFT's layers they do. Many windows rest on that, so a note gives rev-vdW-DF2's value with shared crowding where it differs. Each cycle has its own list of steps, whose choice can change a carbon-bearing precursor's growth hundreds of times, and decide whether there is any. A full layer can jam, since a step's products need their whole size in it, which can give a false lack of growth. Growth can be very sensitive to those sizes: making one residue 7% smaller cut one cycle's a hundredfold, and giving fragments that differ only in H their own sizes, in place of one, moved some onsets by over 200 K, in several functionals alike. Growth counts as the film's where it's near its composition, the precursor doesn't go on depositing with its residues, and no one foreign solid stays favoured, with over one atom a nm² of its foreign elements on the face, through all the doses (in unlimited growth, the precursor's) of the last cycle, or of most of the last ones where they swing. One usually is after some dose, so a real film may be impure. Growth doesn't count as self-limited where a longer dose of the precursor, or of a co-reactant with Al or Zn, was found to raise the deposit steeply, to several layers. All four functionals put every checked deposition from a halide, a carbonyl or RuO4 too far uphill, by about half of its enthalpy's mean size, so a lack of growth, or etching, may be false even where they agree. This model missed our pass mark against published processes (70% of each outcome right, and temperatures within 50 K, better than guessing their median and 75% in order). So did an earlier version, whose cases guided its changes. It ran at its own doses, on flat faces, and is fitted to no case, but wasn't built blind to any. Growth counted, self-limited or not, at any temperature that the paper tried, unless one foreign solid stayed favoured. The figures are rev-vdW-DF2's. Its new cases are too few for a pass. Of 6 processes that grew the metal, it grew it in 3, but all of those are just old cases with one more dose. In 6 that grew an oxide or a nitride, it grew no metal, but nothing else either. For 7 precursors, its temperatures of decomposition were a mean 219 K from the published ones (42% of the absolute temperature; +162 K with its sign), or 120 K (23%; +40 K) if their carbon can become graphite, against 85 K for guessing their median. Many of the published ones are only upper bounds, and one is disputed. On the old cases, which are no test of the changes, it grew the metal in 19 of the 24 that did (RPBE in 4, and rev-vdW-DF2 in 2 if every adsorbate crowds every other), and wrongly in 3 of the 11 that didn't. It was off by 78 K (16%; +58 K) in 18 lowest reported temperatures of growth, against 47 K for guessing, and by 267 K (50%; +255 K) in 8 of decomposition, or 126 K (24%; +37 K) with graphite, against 86 K. Temperatures outside 50 to 650 °C count as those ends, and without graphite 9 of the 15 precursors didn't decompose below 650 °C. Most of the processes that grew the metal burn the ligands of Ru, Rh or Ir, and none confirms the model's growth from a chloride, or of a silicide or an aluminide. The model also missed our pass mark on published processes for Co, Cu, Ni, Pt, W and four nitrides, with no silicide or aluminide among them. They were listed beforehand, but the model was then changed after runs on closely related cycles, and a few weren't calculated. In rev-vdW-DF2 it grew the metal in 13 of 15 that did (7 if every adsorbate crowds every other, and 4 in RPBE), though two of those were only a Cu precursor's own decomposition. The count stayed at 13 until more of nitrogen's steps were added, which made it 14, but that came after these results had been seen, so the gain is no test. It grew the metal in just 2 of 12 more that had been set aside as poorer tests. It grew a conducting nitride in 2 of 10 that did, and only from 450 °C. Of 28 that gave an oxide, another nitride or nothing, it wrongly grew the conductor in 11 (4 with that crowding), and nothing in 14. With O₂ or O₃ as the only co-reactant, all 12 processes of Co, Cu, Ni and W really gave oxides, but it gave the metal in 7. It was off by a mean 122 K (23% of the absolute temperature; +89 K with its sign) in 11 lowest reported temperatures of growth, most of all on the nitrides, against 79 K for guessing their median. In 11 temperatures of decomposition, many only bounds and none on Cu or Ni, it was off by 264 K (51%; +264 K), or 135 K (26%; +84 K) with graphite, against 66 K. Those figures count as 650 °C the 2 that didn't grow below that, and the 7 that didn't decompose (1 with graphite)."], "members": [{"member": "CoSi(100)", "note": "No temperature can be given in RPBE. At 525 to 550 and 650 °C in optB88-vdW the deposit rises in step with the precursor's dose, though the precursor alone deposits almost nothing. That run has only the shared steps, and may crowd the precursor's own O, N or Si differently, so either result may be false. The precursor's carbon has no sink in the model's main runs, so any that stays shuts the face, and limits the growth by assumption. A lack of deposition by the precursor alone, or a window's upper end, is therefore no sign that it's stable. In the other limit, if its carbon can also become graphite with no barrier, which may be too easy, the precursor alone first goes on depositing at 275 °C in rev-vdW-DF2. Only bare C atoms and chains become graphite, so any other fragments can jam the face, and delay that by over 100 K.", "rev-vdW-DF2": 548.0, "r²SCAN+rVV10": 573.0, "optB88-vdW": 573.0}, {"member": "CoSi₂(110)", "note": "No temperature can be given in RPBE. With shared crowding, none. The precursor's carbon has no sink in the model's main runs, so any that stays shuts the face, and limits the growth by assumption. A lack of deposition by the precursor alone, or a window's upper end, is therefore no sign that it's stable. In the other limit, if its carbon can also become graphite with no barrier, which may be too easy, the precursor alone first goes on depositing at 500 °C in rev-vdW-DF2. Only bare C atoms and chains become graphite, so any other fragments can jam the face, and delay that by over 100 K.", "rev-vdW-DF2": 773.0, "r²SCAN+rVV10": 848.0, "optB88-vdW": 773.0}, {"member": "CoSi₂(111)", "note": "No temperature can be given in rev-vdW-DF2, r²SCAN+rVV10 and RPBE. Any metal from the precursor by itself grows at this compound face's rates, though it would soon cover the face, so such growth may be false. The precursor's carbon has no sink in the model's main runs, so any that stays shuts the face, and limits the growth by assumption. A lack of deposition by the precursor alone, or a window's upper end, is therefore no sign that it's stable. In the other limit, if its carbon can also become graphite with no barrier, which may be too easy, the precursor alone still stops up to 650 °C in rev-vdW-DF2. Other residues, or fragments that don't reach bare C, can still shut the face, so that is no sign of stability either.", "optB88-vdW": 873.0}], "agreement": {"margin": 25.0, "all methods": {"on_each_member's_sign": {"agree": 2, "disagree": 0}, "on_each_pair's_order": {"agree": 1, "disagree": 0}}, "rev-vdW-DF2 against optB88-vdW": {"on_each_member's_sign": {"agree": 2, "disagree": 0}, "on_each_pair's_order": {"agree": 1, "disagree": 0}, "mean_difference": -12.5, "mean_absolute_difference_as_percent_of_the_mean_size": 1.9, "mean_absolute_difference_in_changes_between_members_as_percent_of_their_mean_size": 12.5}, "r²SCAN+rVV10 against optB88-vdW": {"on_each_member's_sign": {"agree": 2, "disagree": 0}, "on_each_pair's_order": {"agree": 1, "disagree": 0}, "mean_difference": 37.5, "mean_absolute_difference_as_percent_of_the_mean_size": 5.6, "mean_absolute_difference_in_changes_between_members_as_percent_of_their_mean_size": 37.5}}}, {"quantity": "the width of the film's window of self-limited growth up to 400 °C, in K (25 for each temperature in it)", "methods_and_checks": ["Our own mean-field simulations of thermal ALD on one face of the film, every 25 °C from 50 to 650 °C, with rate constants from plane-wave DFT: rev-vdW-DF2's structures and vibrations, and each functional's single points. Doses are 10 Pa of the precursor for 2 s and 100 Pa of each co-reactant for 10 s. optB88-vdW is close kin to rev-vdW-DF2, and RPBE has no dispersion, which can give a molecule a false barrier to landing. The model has only the film's own surface and buries free carbon only where a quantity says so, so it can miss the decomposition that ends a real window. It assumes that by-products never return, so that an uphill cycle can run, that a dose of Si or B limits itself, and that just one layer of a compound film can react in a cycle, and mixes freely. It also assumes that H and a co-reactant's own species don't crowd the precursor's, though in DFT's layers they do. Many windows rest on that, so a note gives rev-vdW-DF2's value with shared crowding where it differs. Each cycle has its own list of steps, whose choice can change a carbon-bearing precursor's growth hundreds of times, and decide whether there is any. A full layer can jam, since a step's products need their whole size in it, which can give a false lack of growth. Growth can be very sensitive to those sizes: making one residue 7% smaller cut one cycle's a hundredfold, and giving fragments that differ only in H their own sizes, in place of one, moved some onsets by over 200 K, in several functionals alike. Growth counts as the film's where it's near its composition, the precursor doesn't go on depositing with its residues, and no one foreign solid stays favoured, with over one atom a nm² of its foreign elements on the face, through all the doses (in unlimited growth, the precursor's) of the last cycle, or of most of the last ones where they swing. One usually is after some dose, so a real film may be impure. Growth doesn't count as self-limited where a longer dose of the precursor, or of a co-reactant with Al or Zn, was found to raise the deposit steeply, to several layers. All four functionals put every checked deposition from a halide, a carbonyl or RuO4 too far uphill, by about half of its enthalpy's mean size, so a lack of growth, or etching, may be false even where they agree. This model missed our pass mark against published processes (70% of each outcome right, and temperatures within 50 K, better than guessing their median and 75% in order). So did an earlier version, whose cases guided its changes. It ran at its own doses, on flat faces, and is fitted to no case, but wasn't built blind to any. Growth counted, self-limited or not, at any temperature that the paper tried, unless one foreign solid stayed favoured. The figures are rev-vdW-DF2's. Its new cases are too few for a pass. Of 6 processes that grew the metal, it grew it in 3, but all of those are just old cases with one more dose. In 6 that grew an oxide or a nitride, it grew no metal, but nothing else either. For 7 precursors, its temperatures of decomposition were a mean 219 K from the published ones (42% of the absolute temperature; +162 K with its sign), or 120 K (23%; +40 K) if their carbon can become graphite, against 85 K for guessing their median. Many of the published ones are only upper bounds, and one is disputed. On the old cases, which are no test of the changes, it grew the metal in 19 of the 24 that did (RPBE in 4, and rev-vdW-DF2 in 2 if every adsorbate crowds every other), and wrongly in 3 of the 11 that didn't. It was off by 78 K (16%; +58 K) in 18 lowest reported temperatures of growth, against 47 K for guessing, and by 267 K (50%; +255 K) in 8 of decomposition, or 126 K (24%; +37 K) with graphite, against 86 K. Temperatures outside 50 to 650 °C count as those ends, and without graphite 9 of the 15 precursors didn't decompose below 650 °C. Most of the processes that grew the metal burn the ligands of Ru, Rh or Ir, and none confirms the model's growth from a chloride, or of a silicide or an aluminide. The model also missed our pass mark on published processes for Co, Cu, Ni, Pt, W and four nitrides, with no silicide or aluminide among them. They were listed beforehand, but the model was then changed after runs on closely related cycles, and a few weren't calculated. In rev-vdW-DF2 it grew the metal in 13 of 15 that did (7 if every adsorbate crowds every other, and 4 in RPBE), though two of those were only a Cu precursor's own decomposition. The count stayed at 13 until more of nitrogen's steps were added, which made it 14, but that came after these results had been seen, so the gain is no test. It grew the metal in just 2 of 12 more that had been set aside as poorer tests. It grew a conducting nitride in 2 of 10 that did, and only from 450 °C. Of 28 that gave an oxide, another nitride or nothing, it wrongly grew the conductor in 11 (4 with that crowding), and nothing in 14. With O₂ or O₃ as the only co-reactant, all 12 processes of Co, Cu, Ni and W really gave oxides, but it gave the metal in 7. It was off by a mean 122 K (23% of the absolute temperature; +89 K with its sign) in 11 lowest reported temperatures of growth, most of all on the nitrides, against 79 K for guessing their median. In 11 temperatures of decomposition, many only bounds and none on Cu or Ni, it was off by 264 K (51%; +264 K), or 135 K (26%; +84 K) with graphite, against 66 K. Those figures count as 650 °C the 2 that didn't grow below that, and the 7 that didn't decompose (1 with graphite)."], "members": [{"member": "CoSi(100)", "note": "At 525 to 550 and 650 °C in optB88-vdW the deposit rises in step with the precursor's dose, though the precursor alone deposits almost nothing. That run has only the shared steps, and may crowd the precursor's own O, N or Si differently, so either result may be false. The precursor's carbon has no sink in the model's main runs, so any that stays shuts the face, and limits the growth by assumption. A lack of deposition by the precursor alone, or a window's upper end, is therefore no sign that it's stable. In the other limit, if its carbon can also become graphite with no barrier, which may be too easy, the precursor alone first goes on depositing at 275 °C in rev-vdW-DF2. Only bare C atoms and chains become graphite, so any other fragments can jam the face, and delay that by over 100 K. Growth counts as self-limited at 575 to 625 °C in optB88-vdW, but may not be saturated, since at up to 100 K less the deposit rises steeply with a longer dose.", "rev-vdW-DF2": 0.0, "r²SCAN+rVV10": 0.0, "optB88-vdW": 0.0, "RPBE": 0.0}, {"member": "CoSi₂(110)", "note": "The precursor's carbon has no sink in the model's main runs, so any that stays shuts the face, and limits the growth by assumption. A lack of deposition by the precursor alone, or a window's upper end, is therefore no sign that it's stable. In the other limit, if its carbon can also become graphite with no barrier, which may be too easy, the precursor alone first goes on depositing at 500 °C in rev-vdW-DF2. Only bare C atoms and chains become graphite, so any other fragments can jam the face, and delay that by over 100 K. ", "rev-vdW-DF2": 0.0, "r²SCAN+rVV10": 0.0, "optB88-vdW": 0.0, "RPBE": 0.0}, {"member": "CoSi₂(111)", "note": "Any metal from the precursor by itself grows at this compound face's rates, though it would soon cover the face, so such growth may be false. The precursor's carbon has no sink in the model's main runs, so any that stays shuts the face, and limits the growth by assumption. A lack of deposition by the precursor alone, or a window's upper end, is therefore no sign that it's stable. In the other limit, if its carbon can also become graphite with no barrier, which may be too easy, the precursor alone still stops up to 650 °C in rev-vdW-DF2. Other residues, or fragments that don't reach bare C, can still shut the face, so that is no sign of stability either.", "rev-vdW-DF2": 0.0, "r²SCAN+rVV10": 0.0, "optB88-vdW": 0.0, "RPBE": 0.0}], "agreement": {"margin": 25.0, "all methods but RPBE": {"on_each_member's_sign": {"agree": 0, "disagree": 0, "too_close_to_tell": 3}, "on_each_pair's_order": {"agree": 0, "disagree": 0, "too_close_to_tell": 3}}, "all methods": {"on_each_member's_sign": {"agree": 0, "disagree": 0, "too_close_to_tell": 3}, "on_each_pair's_order": {"agree": 0, "disagree": 0, "too_close_to_tell": 3}}, "r²SCAN+rVV10 against rev-vdW-DF2": {"on_each_member's_sign": {"agree": 0, "disagree": 0, "too_close_to_tell": 3}, "on_each_pair's_order": {"agree": 0, "disagree": 0, "too_close_to_tell": 3}, "mean_difference": 0.0, "mean_absolute_difference_as_percent_of_the_mean_size": null, "mean_absolute_difference_in_changes_between_members_as_percent_of_their_mean_size": null}, "optB88-vdW against rev-vdW-DF2": {"on_each_member's_sign": {"agree": 0, "disagree": 0, "too_close_to_tell": 3}, "on_each_pair's_order": {"agree": 0, "disagree": 0, "too_close_to_tell": 3}, "mean_difference": 0.0, "mean_absolute_difference_as_percent_of_the_mean_size": null, "mean_absolute_difference_in_changes_between_members_as_percent_of_their_mean_size": null}, "RPBE against rev-vdW-DF2": {"on_each_member's_sign": {"agree": 0, "disagree": 0, "too_close_to_tell": 3}, "on_each_pair's_order": {"agree": 0, "disagree": 0, "too_close_to_tell": 3}, "mean_difference": 0.0, "mean_absolute_difference_as_percent_of_the_mean_size": null, "mean_absolute_difference_in_changes_between_members_as_percent_of_their_mean_size": null}}}]}